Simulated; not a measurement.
{"formula": "MgCuIn", "space_group": "P-62m", "property": "plasma frequency and Fermi velocity", "method": {"name": "r²SCAN", "program": "The DFT code and BoltzTraP2 26.3.1", "known_error": "In our tests on 28 metals, its plasma frequencies missed the measured ones by 13% in the median and were mostly too high, most of all in the magnets Fe and FeSn, at 1.7 and 2.6 times the measured."}, "notes": ["BoltzTraP2 interpolated the bands from 1708 irreducible k-points. The sums over the Fermi surface are at 300 K, without spin–orbit coupling. The plasma frequency is Drude's, unscreened. All electrons are taken to have one mean free path λ, which isn't calculated. Correlations that make electrons heavier are left out."], "structure": {"cell": {"a": 7.562, "c": 3.288}, "sites": [["Mg", "3f", 0.3816, 0, 0], ["Cu", "1a", 0, 0, 0], ["Cu", "2d", "1/3", "2/3", 0.5], ["In", "3g", 0.7146, 0, 0.5]], "relaxed_in": "r²SCAN", "starting_structure": "a guess, made by putting other elements into a known structure and scaling its cell"}, "values": {"plasma_frequency_eV": 6.2, "rms_fermi_velocity_1e5_m_per_s": 9.36, "resistivity_times_mean_free_path_1e-16_ohm_m2": 12.9, "lowest_plasma_frequency_eV": 5.88, "highest_plasma_frequency_eV": 6.78, "resistivity_times_mean_free_path_along_best_axis_1e-16_ohm_m2": 11.0, "resistivity_times_mean_free_path_along_worst_axis_1e-16_ohm_m2": 14.2}, "ground_state": {"method": "r²SCAN", "program": "dft", "energy_above_hull_meV_per_atom": 30, "magnetic_order": "none"}, "notes_on_the_results": {"notes": ["The plasma frequency is 5.88 eV in the ab plane and 6.78 along c, with a root mean square of 6.20. On their own k-mesh, these sums have 0.30 states per eV and atom at the Fermi level.", "The resistivity times λ is 14.2 × 10⁻¹⁶ Ω m² in the ab plane and 11.0 along c, with a harmonic mean of 12.9."]}, "run_times": {"this_property": ["r²SCAN single point with band energies, 2 runs (9 atoms, 324 k-points): 23 s (bands at 56 k-points) and 35 s (bands at 132 k-points) on 4 vCPUs (AMD EPYC).", "r²SCAN single point with band energies, 8 runs (9 atoms, 324 k-points): from 15 s (bands at 285 k-points) to 33 s (bands at 854 k-points) on 16 vCPUs (AMD EPYC), summing to 3.0 min.", "BoltzTraP2, band interpolation and Boltzmann transport, 5 runs (9 atoms, 6 bands): from 12 s (285 irreducible k-points) to 36 s (1,708 irreducible k-points) on 4 vCPUs (AMD EPYC), summing to 89 s.", "Together these used 58 vCPU-minutes."]}}